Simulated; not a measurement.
{"material": "Fm-3m PaAs(100) on P-4m2 InGaP₂(001) [zincblende (100)]", "family": "metals on semiconductors and insulators", "design": {"substrate": "InGaP2", "film": "PaAs", "fit": 1}, "method": "One abrupt interface between two stoichiometric slabs in vacuum, at 0 K, with the film strained to the substrate. Indices are on the axes of each space group's standard setting. Each crystal was relaxed beforehand in r²SCAN+rVV10 in VASP. The learned potential PET-MAD ranked its faces and endings, and with D3 chose the arrangement, and but for magnetic metals and some other magnets set the film's thinning and inner displacements and each slab's far face, which DFT holds as they are. r²SCAN+rVV10 in our DFT code (PAW, 480 eV, dipole correction) relaxed up to 6 Å on each side of the interface, and the same atoms of each slab alone, for up to three pairs of endings. The values are those of the pair with the highest work of separation less the cost of its two cuts, which is the potential's less what the bare slabs gain in DFT. Band edges are those of the unstrained bulk crystals in HSE06, plus any spin–orbit shift from r²SCAN in VASP, lined up by the atoms' potentials in each slab's middle, and followed to the interface along any field there.", "check_against_measurements": {"summary": "The barriers were compared with published measurements on 249 pairs, whatever face was measured and with a pair's two barriers related by its measured gap, and were 0.45 eV off for electrons and 0.53 for holes (root mean square), with the largest misses on wide gaps. Their differences between two substrates under one metal beat predicting none, though for electrons only narrowly without the gaps of over 5 eV, but those between two metals on one substrate didn't: they were 0.44 eV off against 0.38, though 70% of those measured at 0.2 eV or more had the right sign. The works were compared with those of 62 pairs, mostly from liquid drops on ceramics or glass and then raised by 28% (the median by which the solid metals' calculated surface energies exceed their liquids' measured surface tensions), and were 0.76 J/m² too high on average, most of all on nitrides, SiC and diamond, and their differences were worse than predicting none (1.04 against 0.54 J/m²). The dipole is unchecked. Where two metals' barriers were calculated to differ by 0.65 eV or more, the measured difference was typically a third of that, so a ranking of metals is the calculation's, and may not hold in real contacts. The 25 electron barriers that were calculated at 0.6 eV or less, with 1.5 eV or more for holes, were 0.5 eV too low on average. About a fifth of the library was added after this comparison: most of its magnets, ordered alloys and semimetals, every crystal of over 24 atoms, and those with Pr, Nd or a noble gas. Eleven electron barriers with those metals, seven of them Cr's, were then 0.77 eV off, or 0.43 without Cr on BN, which was 2.2 eV too low. Three more were stopped unfinished.", "properties": {"electron barrier": {"bar": "missed, with an error in a change of substrate of 0.63 eV, against a bar of 0.40 and 1.31 for predicting no change", "least_change_taken_as_resolved": "0.65 eV"}, "hole barrier": {"bar": "missed, with an error in a change of substrate of 0.80 eV, against a bar of 0.40 and 1.71 for predicting no change", "least_change_taken_as_resolved": "0.8 eV"}}, "failed": {"a barrier's change between two metals on one substrate": "an error of 0.44 eV, against a bar of 0.40 and 0.38 for predicting no change", "work of separation": "an error in a change of 1.04 J/m², against a bar of 0.45 and 0.54 for predicting no change"}}, "warnings": ["Under this face, InGaP₂'s ordered cell has planes with unlike shares of In and Ga, where a random alloy's are alike. So its bare levels and the values belong to this ordering and ending, and needn't be the alloy's.", "InGaP₂ is a small ordered cell, which stands for a crystal whose mixed atoms are usually disordered. Its gap and band edges may differ from a random one's by a few tenths of an eV.", "Nothing tests how far the two crystals would react in time, or whether this interface could be grown. Other faces, endings or oxygen contents can give very different values."], "caution": "Some of these results are doubtful; see the notes after them.", "substrate": {"formula": "InGaP2", "space_group": "P-4m2", "lattice_lengths_A": [3.985, 3.985, 5.709], "face": "(001)", "cells_in_the_ending": 2, "outer_planes_before_relaxing": "Ga, P₂ at 1.3 Å, In₂ at 2.9 Å", "on_the_relaxed_bare_face": "each element's outermost atom lies at a depth of 0.0 Å for Ga, 0.1 Å for P and 1.7 Å for In", "hse06_gap_eV": 1.78, "r2scan_rvv10_gap_without_spin_orbit_coupling_eV": 1.39, "spin_orbit_coupling_included": true, "bare_ionisation_energy_eV": 5.34, "bare_electron_affinity_eV": 3.55}, "film": {"formula": "PaAs", "space_group": "Fm-3m", "lattice_lengths_A": [5.767, 5.767, 5.767], "face": "(100)", "cells_in_the_ending": 1, "outer_planes_before_relaxing": "PaAs, PaAs at 2.9 Å", "on_the_relaxed_bare_face": "each element's outermost atom lies at a depth of 0.0 Å for As and 0.4 Å for Pa", "note": "The lattice lengths are the unstrained crystal's, and the bare levels the strained film's.", "bare_work_function_eV": 3.35}, "fit": "2 cells of PaAs(100) on 2 of InGaP₂(001), with [010] along [110], in 31.8 Å² and 48 atoms; the film is strained by −2.3% and −2.3% in the plane and +0.9% along its normal", "values": {"electron_barrier_eV": 0.76, "hole_barrier_eV": 1.02, "work_of_separation_J_per_m2": 1.77, "shortest_distance_across_A": 2.81, "interface_dipole_eV": -0.96}, "standard_errors": {}, "definitions": {"electron_barrier_eV": "The substrate's conduction edge less the Fermi level.", "hole_barrier_eV": "The Fermi level less the substrate's valence edge.", "work_of_separation_J_per_m2": "The energy to part the interface into two relaxed slabs, with the film still strained.", "shortest_distance_across_A": "The shortest distance between an atom of the substrate and one of the film.", "interface_dipole_eV": "How far joining raises the film's levels against the substrate's, from where a common vacuum level puts them."}, "search": ["the learned potential PET-MAD, with D3's dispersion, relaxed 32 placings of 2 pairs of endings, and has a work of separation of 1.75 J/m² for this one", "InGaP₂(001) is made neutral by a partly filled outer plane, and ends, before relaxing and in 2 cells of its face, in Ga, P₂ at 1.3 Å, In₂ at 2.9 Å", "PaAs ends, before relaxing and in one cell of its face, in PaAs, PaAs at 2.9 Å", "InGaP₂'s indices are on its ordered cell's axes, and its (001) is the (100) face of its parent zincblende"], "other_endings": ["in the same DFT with InGaP₂ ending in In, P₂ at 1.5 Å, Ga₂ at 2.9 Å, which ranks 0.19 J/m² behind: electron barrier 0.72 eV, hole barrier 1.06 eV, dipole −0.49 eV and work of separation 1.65 J/m², with a bare ionisation energy of 4.90 eV for InGaP₂ and As–In nearest across (its joined cell's furthest atom, of In, moved 0.89 Å)"], "bonding": "shortest distance across 2.81 Å (As–Ga, the film's atom first); contacts within 1.17 times their covalent radii and 0.7 Å of both atoms' shortest: As–Ga 6.3 per nm² at 2.81 Å, Pa–P 6.3 per nm² at 2.88 Å, Pa–Ga 6.3 per nm² at 2.97 Å", "structure": {"cell_A": [[3.985, 3.985, 0.0], [-3.985, 3.985, 0.0], [0.0, 0.0, 46.08]], "symbols": "Ga P P In In P P Ga Ga P P In In P P Ga Ga P P In In P P Ga Ga P P In In P P Ga Pa As Pa As Pa As Pa As Pa As Pa As Pa As Pa As", "substrate_atoms": 32, "positions_from_the_learned_potential_A": [[-1.99, 5.98, 7.0], [1.99, 4.18, 7.09], [-1.99, 3.79, 7.09], [-0.0, 7.97, 8.72], [-0.0, 3.98, 8.73], [0.0, 5.97, 10.29], [-0.0, 1.99, 10.29], [1.99, 1.99, 11.58], [-1.99, 1.99, 11.58], [1.99, 3.98, 12.89], [-1.99, 3.98, 12.89], [0.0, 0.0, 14.44], [0.0, 3.98, 14.44], [0.0, 5.98, 15.99], [0.0, 1.99, 15.99], [1.99, 1.99, 17.29], [-1.99, 1.99, 17.29], [1.99, 3.98, 18.6], [-1.99, 3.98, 18.6], [0.0, 0.0, 20.15], [0.0, 3.98, 20.15], [0.0, 5.98, 21.69], [0.0, 1.99, 21.69], [1.99, 1.99, 23.0], [-1.99, 1.99, 23.0], [1.99, 3.99, 24.31], [-1.99, 3.98, 24.31], [0.0, 7.96, 25.85], [0.0, 3.98, 25.85], [-0.19, 5.97, 27.42], [0.18, 1.99, 27.42], [1.99, 5.97, 28.13], [-2.0, 3.99, 38.65], [-0.01, 1.99, 39.08], [-0.0, 2.01, 36.04], [-2.0, 4.01, 35.9], [-1.99, 3.99, 33.04], [0.0, 2.01, 33.17], [0.06, 1.99, 30.29], [-1.99, 3.97, 30.07], [1.99, 3.99, 38.65], [-0.01, 5.98, 39.08], [-0.0, 6.0, 36.04], [1.99, 4.01, 35.9], [2.0, 4.01, 33.04], [-0.01, 5.99, 33.17], [-0.05, 5.98, 30.29], [1.99, 4.0, 30.08]], "relaxed_positions_A": [[-1.99, 5.98, 7.0], [1.99, 4.18, 7.09], [-1.99, 3.79, 7.09], [-0.0, 7.97, 8.72], [-0.0, 3.98, 8.73], [0.0, 5.97, 10.29], [-0.0, 1.99, 10.29], [1.99, 1.99, 11.58], [-1.99, 1.99, 11.58], [1.99, 3.98, 12.89], [-1.99, 3.98, 12.89], [0.0, 0.0, 14.44], [0.0, 3.98, 14.44], [0.0, 5.98, 15.99], [0.0, 1.99, 15.99], [1.99, 1.99, 17.29], [-1.99, 1.99, 17.29], [1.99, 3.98, 18.6], [-1.99, 3.98, 18.6], [0.0, 0.0, 20.15], [0.0, 3.98, 20.15], [0.0, 5.98, 21.69], [0.0, 1.99, 21.69], [1.99, 1.99, 23.0], [-1.99, 1.99, 23.0], [1.99, 3.99, 24.3], [-1.99, 3.98, 24.3], [0.0, 7.97, 25.86], [0.0, 3.98, 25.86], [-0.18, 5.98, 27.43], [0.19, 1.99, 27.43], [1.99, 5.98, 28.12], [-2.0, 3.97, 38.68], [-0.01, 1.98, 39.11], [0.0, 2.0, 36.07], [-1.99, 3.99, 35.92], [-1.99, 3.99, 33.05], [0.01, 2.0, 33.19], [0.02, 2.0, 30.3], [-1.99, 4.01, 30.08], [1.99, 3.97, 38.68], [-0.01, 5.96, 39.11], [0.0, 5.98, 36.07], [1.99, 3.99, 35.92], [1.99, 3.99, 33.04], [-0.0, 5.98, 33.19], [-0.02, 5.98, 30.3], [1.99, 3.97, 30.08]], "largest_force_eV_per_A": 0.022}, "notes_on_the_results": {"known_limit": "Against measurements of liquid metals on crystals with a gap, this method's works of separation did worse than predicting no change. They are those of ideal, clean faces, and can be many times the measured ones, above all on diamond, SiC and nitrides. ", "warnings": ["InGaP₂'s bare levels, and so the dipole, are those of its partly filled plane, and may be far from a real surface's. So may the line-up, where the crystals hardly bond."]}, "run_times": ["structure search with the learned potential PET-MAD and D3 (48 atoms): 142 s on 16 vCPUs (AMD EPYC).", "r²SCAN+rVV10 potentials and edges of a bulk crystal in our DFT code (4 atoms): 5 s on 16 vCPUs (AMD EPYC).", "HSE06 band edges of a bulk crystal in our DFT code (4 atoms): 8 s on 16 vCPUs (AMD EPYC).", "r²SCAN+rVV10 relaxation of a slab in our DFT code, 3 runs (16 to 48 atoms): 53 to 325 s each on 16 vCPUs (AMD EPYC).", "r²SCAN+rVV10 single point of a slab in our DFT code, 3 runs (16 to 48 atoms): 34 to 883 s each on 16 vCPUs (AMD EPYC, Intel Xeon).", "r²SCAN+rVV10 relaxation of a slab in our DFT code, 2 runs (32 atoms): 25 to 65 s each on 16 vCPUs (AMD EPYC, Intel Xeon).", "r²SCAN+rVV10 single point of a slab in our DFT code, 2 runs (32 atoms): 22 to 30 s each on 16 vCPUs (AMD EPYC)."]}